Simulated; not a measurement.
{"material": "F-43m TiPtSn(100) on Pnnm CaCl₂(010)", "family": "junctions of semiconductors and insulators", "design": {"substrate": "CaCl2", "film": "TiPtSn", "fit": 1}, "method": "One abrupt interface between two stoichiometric slabs in vacuum, at 0 K, with the film strained to the substrate. Indices are on the axes of each space group's standard setting. Each crystal was relaxed beforehand in r²SCAN+rVV10 in VASP. The learned potential PET-MAD ranked its faces and endings, and with D3 chose the arrangement, and but for magnetic metals and some other magnets set the film's thinning and inner displacements and each slab's far face, which DFT holds as they are. r²SCAN+rVV10 in our DFT code (PAW, 480 eV, dipole correction) relaxed up to 6 Å on each side of the interface, and the same atoms of each slab alone, for up to three pairs of endings. The values are those of the pair with the highest work of separation less the cost of its two cuts, which is the potential's less what the bare slabs gain in DFT. Band edges are those of the unstrained bulk crystals in HSE06, plus any spin–orbit shift from r²SCAN in VASP, lined up by the atoms' potentials in each slab's middle, and followed to the interface along any field there.", "check_against_measurements": {"summary": "The valence offsets were compared with published measurements on 103 pairs, whatever face was measured, and the conduction offsets on 40, many of them derived from measured gaps. They were 0.91 and 0.93 eV off (root mean square). Half of the valence offsets were within 0.38 eV, but 19 missed by over 1 eV, and the worst by 3.9 eV. Sorted afterwards, those with a face that is said to be made neutral by a partly filled plane, or with a warning of a field, did no better than predicting no change, and those with a gap of over 6 eV were about 1.2 eV off. The work and the dipole are unchecked. About a fifth of the library was added after this comparison: most of its magnets, ordered alloys and semimetals, every crystal of over 24 atoms, and those with Pr, Nd or a noble gas.", "properties": {"valence offset": {"bar": "missed, with a mean error in a change of 0.92 eV, against a bar of 0.35 and 1.76 for predicting no change", "least_change_taken_as_resolved": "0.95 eV"}, "conduction offset": {"bar": "missed, with a mean error in a change of 0.70 eV, against a bar of 0.35 and 1.42 for predicting no change", "least_change_taken_as_resolved": "0.95 eV"}}}, "known_limit": "Our DFT code often warns that a k-mesh, which is shifted off Γ, lacks the crystal's symmetry. For 107 bulk crystals with that warning, the HSE06 gaps were within 0.1 eV of VASP's. Its effect on the slabs is untested.", "warnings": ["Nothing tests how far the two crystals would react in time, or whether this interface could be grown. Other faces, endings or oxygen contents can give very different values."], "caution": "Some of these results are doubtful; see the notes after them.", "substrate": {"formula": "CaCl2", "space_group": "Pnnm", "lattice_lengths_A": [6.204, 6.471, 4.142], "face": "(010)", "cells_in_the_ending": 1, "outer_planes_before_relaxing": "Cl, Ca at 1.1 Å, Cl at 2.2 Å", "on_the_relaxed_bare_face": "each element's outermost atom lies at a depth of 0.0 Å for Cl and 1.3 Å for Ca", "hse06_gap_eV": 7.04, "r2scan_rvv10_gap_without_spin_orbit_coupling_eV": 6.0, "spin_orbit_coupling_included": false, "bare_ionisation_energy_eV": 8.97, "bare_electron_affinity_eV": 1.93}, "film": {"formula": "TiPtSn", "space_group": "F-43m", "lattice_lengths_A": [6.178, 6.178, 6.178], "face": "(100)", "cells_in_the_ending": 2, "outer_planes_before_relaxing": "Pt, Ti₂Sn₂ at 1.5 Å", "on_the_relaxed_bare_face": "each element's outermost atom lies at a depth of 0.0 Å for Pt, 1.0 Å for Sn and 1.3 Å for Ti", "note": "The lattice lengths are the unstrained crystal's, and the bare levels the strained film's.", "hse06_gap_eV": 1.21, "r2scan_rvv10_gap_without_spin_orbit_coupling_eV": 0.99, "spin_orbit_coupling_included": true, "bare_ionisation_energy_eV": 4.86, "bare_electron_affinity_eV": 3.65}, "fit": "4 cells of TiPtSn(100) on 3 of CaCl₂(010), with [010] along [100], in 77.1 Å² and 150 atoms; the film is strained by +0.6% and +0.4% in the plane and −0.4% along its normal", "values": {"valence_offset_eV": 3.99, "conduction_offset_eV": -1.85, "work_of_separation_J_per_m2": 0.61, "shortest_distance_across_A": 2.43, "interface_dipole_eV": -0.13, "alignment": "straddling (type I), with the lower conduction edge in TiPtSn and the higher valence edge in TiPtSn"}, "standard_errors": {}, "definitions": {"valence_offset_eV": "The film's valence edge less the substrate's.", "conduction_offset_eV": "The film's conduction edge less the substrate's.", "work_of_separation_J_per_m2": "The energy to part the interface into two relaxed slabs, with the film still strained.", "shortest_distance_across_A": "The shortest distance between an atom of the substrate and one of the film.", "interface_dipole_eV": "How far joining raises the film's levels against the substrate's, from where a common vacuum level puts them."}, "search": ["the learned potential PET-MAD, with D3's dispersion, relaxed 32 placings, and has a work of separation of 0.69 J/m² for this one", "CaCl₂ ends, before relaxing and in one cell of its face, in Cl, Ca at 1.1 Å, Cl at 2.2 Å", "TiPtSn(100) is made neutral by a partly filled outer plane, and ends, before relaxing and in 2 cells of its face, in Pt, Ti₂Sn₂ at 1.5 Å"], "other_endings": [], "bonding": "shortest distance across 2.43 Å (Ti–Cl, the film's atom first); contacts within 1.17 times their covalent radii and 0.7 Å of both atoms' shortest: Ti–Cl 3.9 per nm² at 2.43–2.54 Å, Pt–Ca 3.9 per nm² at 2.94–3.37 Å, Ti–Ca 1.3 per nm² at 3.53 Å, Sn–Ca 1.3 per nm² at 3.53 Å", "structure": {"cell_A": [[0.0, 6.204, 0.0], [-12.427, 0.0, 0.0], [0.0, 0.0, 57.6]], "symbols": "Cl Ca Cl Cl Ca Cl Cl Ca Cl Cl Ca Cl Cl Ca Cl Cl Ca Cl Cl Ca Cl Cl Ca Cl Cl Ca Cl Cl Ca Cl Cl Ca Cl Cl Ca Cl Cl Ca Cl Cl Ca Cl Cl Ca Cl Cl Ca Cl Cl Ca Cl Cl Ca Cl Pt Ti Sn Ti Sn Pt Pt Ti Sn Ti Sn Pt Pt Ti Sn Ti Sn Pt Pt Ti Sn Ti Sn Pt Pt Ti Sn Ti Sn Pt Pt Ti Sn Ti Sn Pt Pt Ti Sn Ti Sn Pt Pt Ti Sn Ti Sn Pt Pt Ti Sn Ti Sn Pt Pt Ti Sn Ti Sn Pt Pt Ti Sn Ti Sn Pt Pt Ti Sn Ti Sn Pt Pt Ti Sn Ti Sn Pt Pt Ti Sn Ti Sn Pt Pt Ti Sn Ti Sn Pt Pt Ti Sn Ti Sn Pt", "substrate_atoms": 54, "positions_from_the_learned_potential_A": [[-8.28, 4.19, 7.07], [-6.21, 3.15, 8.35], [-8.28, 1.54, 9.31], [-6.21, 4.71, 10.56], [-8.28, 0.0, 11.55], [-6.21, 1.42, 12.62], [-8.28, 4.52, 13.69], [-6.21, 3.1, 14.78], [-8.28, 1.68, 15.86], [-6.21, 4.78, 16.93], [-8.28, 0.0, 18.01], [-6.21, 1.42, 19.09], [-8.28, 4.52, 20.17], [-6.19, 3.09, 21.21], [-8.29, 1.67, 22.17], [-6.34, 4.69, 23.39], [-8.35, 0.14, 24.37], [-6.14, 1.0, 25.59], [-4.14, 4.19, 7.07], [-2.07, 3.15, 8.35], [-4.14, 1.54, 9.31], [-2.07, 4.71, 10.56], [-4.14, 0.0, 11.55], [-2.07, 1.42, 12.62], [-4.14, 4.52, 13.69], [-2.07, 3.1, 14.78], [-4.14, 1.68, 15.86], [-2.07, 4.78, 16.93], [-4.14, 0.0, 18.01], [-2.07, 1.42, 19.09], [-4.14, 4.52, 20.17], [-2.09, 3.08, 21.25], [-4.16, 1.72, 22.47], [-1.94, 5.24, 22.94], [-4.08, 5.84, 24.45], [-3.54, 3.32, 25.54], [-12.42, 4.19, 7.07], [-10.35, 3.15, 8.35], [-12.42, 1.54, 9.31], [-10.35, 4.71, 10.56], [-12.43, 0.0, 11.55], [-10.36, 1.42, 12.62], [0.0, 4.52, 13.69], [-10.36, 3.1, 14.78], [0.0, 1.68, 15.86], [-10.36, 4.78, 16.93], [0.0, 0.0, 18.01], [-10.36, 1.42, 19.09], [0.0, 4.52, 20.17], [-10.36, 3.16, 21.23], [-12.42, 2.11, 22.78], [-10.46, 5.15, 23.23], [-0.05, 0.06, 24.55], [-9.39, 2.71, 25.47], [-11.14, 1.74, 50.53], [-3.44, 0.26, 49.25], [-0.47, 6.18, 49.58], [-0.19, 3.23, 49.25], [-3.16, 3.5, 49.58], [-11.13, 4.84, 47.86], [-1.81, 1.74, 47.86], [-9.58, 3.29, 46.36], [-0.26, 3.29, 46.3], [-0.26, 0.19, 46.36], [-3.36, 0.19, 46.3], [-11.13, 1.74, 44.8], [-1.81, 4.84, 44.8], [-3.36, 0.19, 43.26], [-0.26, 0.19, 43.26], [-0.26, 3.29, 43.26], [-3.36, 3.29, 43.26], [-11.13, 4.84, 41.72], [-1.81, 1.74, 41.72], [-9.58, 3.29, 40.18], [-0.26, 3.29, 40.18], [-0.26, 0.19, 40.18], [-3.36, 0.19, 40.18], [-11.13, 1.74, 38.64], [-1.81, 4.84, 38.64], [-9.58, 0.19, 37.1], [-0.26, 0.19, 37.1], [-0.26, 3.29, 37.1], [-3.36, 3.29, 37.1], [-11.13, 4.84, 35.56], [-1.81, 1.74, 35.56], [-9.58, 3.29, 34.02], [-0.26, 3.29, 34.02], [-0.26, 0.19, 34.02], [-3.36, 0.19, 34.02], [-11.13, 1.74, 32.49], [-1.81, 4.84, 32.49], [-9.59, 0.16, 30.92], [-0.24, 0.18, 30.97], [-0.25, 3.29, 30.94], [-3.38, 3.31, 30.98], [-11.13, 4.77, 29.43], [-1.8, 1.81, 29.45], [-3.29, 3.41, 27.94], [-0.16, 3.2, 27.69], [-0.2, 0.29, 28.03], [-3.52, 0.47, 27.88], [-1.7, 5.14, 26.71], [-4.92, 1.74, 50.53], [-9.65, 0.26, 49.25], [-6.69, 6.18, 49.58], [-6.4, 3.23, 49.25], [-9.37, 3.5, 49.58], [-4.92, 4.84, 47.86], [-8.03, 1.74, 47.86], [-3.36, 3.29, 46.36], [-6.47, 3.29, 46.3], [-6.47, 0.19, 46.36], [-9.58, 0.19, 46.3], [-4.92, 1.74, 44.8], [-8.02, 4.84, 44.8], [-9.58, 0.19, 43.26], [-6.47, 0.19, 43.26], [-6.47, 3.29, 43.26], [-9.58, 3.29, 43.26], [-4.92, 4.84, 41.72], [-8.02, 1.74, 41.72], [-3.36, 3.29, 40.18], [-6.47, 3.29, 40.18], [-6.47, 0.19, 40.18], [-9.58, 0.19, 40.18], [-4.92, 1.74, 38.64], [-8.02, 4.84, 38.64], [-3.36, 0.19, 37.1], [-6.47, 0.19, 37.1], [-6.47, 3.29, 37.1], [-9.58, 3.29, 37.1], [-4.92, 4.84, 35.56], [-8.02, 1.74, 35.56], [-3.36, 3.29, 34.02], [-6.47, 3.29, 34.02], [-6.47, 0.19, 34.02], [-9.58, 0.19, 34.02], [-4.92, 1.74, 32.49], [-8.02, 4.84, 32.49], [-3.34, 0.22, 30.96], [-6.48, 0.2, 30.97], [-6.47, 3.29, 30.98], [-9.55, 3.25, 30.96], [-4.88, 4.9, 29.45], [-8.05, 1.68, 29.37], [-9.68, 3.11, 27.88], [-6.21, 3.11, 27.97], [-6.51, 0.12, 27.89], [-9.74, 0.16, 27.75], [-7.98, 4.65, 26.78]], "relaxed_positions_A": [[-8.28, 4.19, 7.07], [-6.21, 3.15, 8.35], [-8.28, 1.54, 9.31], [-6.21, 4.71, 10.56], [-8.28, 0.0, 11.55], [-6.21, 1.42, 12.62], [-8.28, 4.52, 13.69], [-6.21, 3.1, 14.78], [-8.28, 1.68, 15.86], [-6.21, 4.78, 16.93], [-8.28, 0.0, 18.01], [-6.21, 1.42, 19.09], [-8.28, 4.52, 20.17], [-6.19, 3.1, 21.23], [-8.3, 1.65, 22.13], [-6.38, 4.7, 23.4], [-8.4, 0.2, 24.36], [-6.18, 1.0, 25.55], [-4.14, 4.19, 7.07], [-2.07, 3.15, 8.35], [-4.14, 1.54, 9.31], [-2.07, 4.71, 10.56], [-4.14, 0.0, 11.55], [-2.07, 1.42, 12.62], [-4.14, 4.52, 13.69], [-2.07, 3.1, 14.78], [-4.14, 1.68, 15.86], [-2.07, 4.78, 16.93], [-4.14, 0.0, 18.01], [-2.07, 1.42, 19.09], [-4.14, 4.52, 20.17], [-2.1, 3.07, 21.27], [-4.17, 1.7, 22.45], [-2.0, 5.24, 22.94], [-4.12, 5.8, 24.52], [-3.47, 3.27, 25.51], [-12.42, 4.19, 7.07], [-10.35, 3.15, 8.35], [-12.42, 1.54, 9.31], [-10.35, 4.71, 10.56], [-12.43, 0.0, 11.55], [-10.36, 1.42, 12.62], [0.0, 4.52, 13.69], [-10.36, 3.1, 14.78], [0.0, 1.68, 15.86], [-10.36, 4.78, 16.93], [0.0, 0.0, 18.01], [-10.36, 1.42, 19.09], [0.0, 4.52, 20.17], [-10.36, 3.17, 21.24], [-12.42, 2.07, 22.73], [-10.47, 5.16, 23.19], [-0.08, 0.02, 24.53], [-9.41, 2.72, 25.42], [-11.1, 1.75, 50.57], [-3.41, 0.27, 49.28], [-0.44, 6.19, 49.62], [-0.16, 3.23, 49.29], [-3.12, 3.51, 49.62], [-11.1, 4.85, 47.89], [-1.78, 1.75, 47.9], [-9.54, 3.3, 46.39], [-0.23, 3.3, 46.33], [-0.23, 0.2, 46.4], [-3.33, 0.19, 46.33], [-11.1, 1.74, 44.83], [-1.78, 4.85, 44.83], [-3.33, 0.19, 43.29], [-0.22, 0.19, 43.29], [-0.22, 3.29, 43.29], [-3.33, 3.29, 43.29], [-11.1, 4.85, 41.75], [-1.78, 1.74, 41.75], [-9.55, 3.29, 40.21], [-0.22, 3.29, 40.21], [-0.22, 0.19, 40.21], [-3.33, 0.19, 40.21], [-11.1, 1.74, 38.68], [-1.78, 4.85, 38.68], [-9.55, 0.19, 37.14], [-0.22, 0.19, 37.14], [-0.22, 3.29, 37.14], [-3.33, 3.29, 37.14], [-11.1, 4.85, 35.6], [-1.78, 1.74, 35.6], [-9.55, 3.29, 34.06], [-0.22, 3.29, 34.06], [-0.22, 0.19, 34.06], [-3.33, 0.19, 34.06], [-11.1, 1.74, 32.52], [-1.78, 4.85, 32.52], [-9.56, 0.17, 30.96], [-0.22, 0.19, 31.01], [-0.22, 3.29, 30.97], [-3.34, 3.31, 31.01], [-11.1, 4.79, 29.48], [-1.77, 1.79, 29.49], [-3.33, 3.34, 27.94], [-0.12, 3.18, 27.75], [-0.21, 0.22, 28.05], [-3.47, 0.39, 27.9], [-1.67, 5.06, 26.71], [-4.89, 1.75, 50.57], [-9.62, 0.27, 49.28], [-6.66, 6.19, 49.62], [-6.37, 3.23, 49.29], [-9.34, 3.51, 49.62], [-4.89, 4.85, 47.89], [-8.0, 1.75, 47.9], [-3.33, 3.3, 46.39], [-6.44, 3.3, 46.33], [-6.44, 0.2, 46.4], [-9.54, 0.19, 46.33], [-4.88, 1.74, 44.83], [-7.99, 4.85, 44.83], [-9.55, 0.19, 43.29], [-6.44, 0.19, 43.29], [-6.44, 3.29, 43.29], [-9.55, 3.29, 43.29], [-4.88, 4.85, 41.75], [-7.99, 1.74, 41.75], [-3.33, 3.29, 40.21], [-6.44, 3.29, 40.21], [-6.44, 0.19, 40.21], [-9.55, 0.19, 40.21], [-4.88, 1.74, 38.68], [-7.99, 4.85, 38.68], [-3.33, 0.19, 37.14], [-6.44, 0.19, 37.14], [-6.44, 3.29, 37.14], [-9.55, 3.29, 37.14], [-4.88, 4.85, 35.6], [-7.99, 1.74, 35.6], [-3.33, 3.29, 34.06], [-6.44, 3.29, 34.06], [-6.44, 0.19, 34.06], [-9.55, 0.19, 34.06], [-4.88, 1.74, 32.52], [-7.99, 4.85, 32.52], [-3.31, 0.22, 30.99], [-6.45, 0.21, 31.0], [-6.45, 3.3, 30.99], [-9.53, 3.26, 30.98], [-4.87, 4.89, 29.51], [-8.03, 1.69, 29.43], [-9.62, 3.18, 27.86], [-6.24, 3.15, 27.97], [-6.46, 0.16, 27.93], [-9.72, 0.22, 27.79], [-7.95, 4.73, 26.74]], "largest_force_eV_per_A": 0.039}, "notes_on_the_results": {"warnings": ["The slab of TiPtSn carries a field, by which its levels are put 0.19 eV higher at the interface than in its middle. The values are less sure for that.", "Alone, the slab of TiPtSn has states deep in its gap, as a face that isn't fully reconstructed does. Its bare levels, the dipole and the work may therefore be far from a real surface's, and so may the line-up where the crystals hardly bond.", "The joined cell has next to no gap in r²SCAN, so the offsets depend on how the states there are filled.", "The joined cell has rearranged, moving an atom of Cl in CaCl₂ by 2.3 Å, and another search could end elsewhere.", "The crystals have begun to react or mix, and the values include that. These atoms have lost at least half of their shortest bonds to their own crystal, and are bonded to the other: 2 Cl of CaCl₂ (from Ca to Ti)."]}, "run_times": ["structure search with the learned potential PET-MAD and D3 (150 atoms): 205 s on 16 vCPUs (AMD EPYC).", "r²SCAN+rVV10 potentials and edges of a bulk crystal in our DFT code, 2 runs (3 to 6 atoms): 4 to 5 s each on 16 vCPUs (AMD EPYC).", "HSE06 band edges of a bulk crystal in our DFT code, 2 runs (3 to 6 atoms): 8 s each on 16 vCPUs (AMD EPYC).", "r²SCAN+rVV10 relaxation of a slab in our DFT code, 3 runs (54 to 150 atoms): 37 to 1,287 s each on 16 vCPUs (Intel Xeon).", "r²SCAN+rVV10 single point of a slab in our DFT code, 3 runs (54 to 150 atoms): 36 to 205 s each on 16 vCPUs (AMD EPYC, Intel Xeon)."]}